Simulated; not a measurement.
{"material": "Pm-3m SrTiO₃(100) on R-3m Al₄C₃(0001)", "family": "junctions of semiconductors and insulators", "design": {"substrate": "Al4C3", "film": "SrTiO3", "fit": 1}, "method": "One abrupt interface between two stoichiometric slabs in vacuum, at 0 K, with the film strained to the substrate. Indices are on the axes of each space group's standard setting. Each crystal was relaxed beforehand in r²SCAN+rVV10 in VASP. The learned potential PET-MAD ranked its faces and endings, and with D3 chose the arrangement, and but for magnetic metals and some other magnets set the film's thinning and inner displacements and each slab's far face, which DFT holds as they are. r²SCAN+rVV10 in our DFT code (PAW, 480 eV, dipole correction) relaxed up to 6 Å on each side of the interface, and the same atoms of each slab alone, for up to three pairs of endings. The values are those of the pair with the highest work of separation less the cost of its two cuts, which is the potential's less what the bare slabs gain in DFT. Band edges are those of the unstrained bulk crystals in HSE06, plus any spin–orbit shift from r²SCAN in VASP, lined up by the atoms' potentials in each slab's middle, and followed to the interface along any field there.", "check_against_measurements": {"summary": "The valence offsets were compared with published measurements on 103 pairs, whatever face was measured, and the conduction offsets on 40, many of them derived from measured gaps. They were 0.91 and 0.93 eV off (root mean square). Half of the valence offsets were within 0.38 eV, but 19 missed by over 1 eV, and the worst by 3.9 eV. Sorted afterwards, those with a face that is said to be made neutral by a partly filled plane, or with a warning of a field, did no better than predicting no change, and those with a gap of over 6 eV were about 1.2 eV off. The work and the dipole are unchecked. About a fifth of the library was added after this comparison: most of its magnets, ordered alloys and semimetals, every crystal of over 24 atoms, and those with Pr, Nd or a noble gas.", "properties": {"valence offset": {"bar": "missed, with a mean error in a change of 0.92 eV, against a bar of 0.35 and 1.76 for predicting no change", "least_change_taken_as_resolved": "0.95 eV"}, "conduction offset": {"bar": "missed, with a mean error in a change of 0.70 eV, against a bar of 0.35 and 1.42 for predicting no change", "least_change_taken_as_resolved": "0.95 eV"}}}, "known_limit": "Our DFT code often warns that a k-mesh, which is shifted off Γ, lacks the crystal's symmetry. For 107 bulk crystals with that warning, the HSE06 gaps were within 0.1 eV of VASP's. Its effect on the slabs is untested.", "warnings": ["Nothing tests how far the two crystals would react in time, or whether this interface could be grown. Other faces, endings or oxygen contents can give very different values."], "caution": "Some of these results are doubtful; see the notes after them.", "substrate": {"formula": "Al4C3", "space_group": "R-3m", "lattice_lengths_A": [3.33, 3.33, 24.898], "face": "(0001)", "cells_in_the_ending": 1, "outer_planes_before_relaxing": "Al, C at 0.3 Å, Al at 2.2 Å", "on_the_relaxed_bare_face": "each element's outermost atom lies at a depth of 0.0 Å for Al and 0.2 Å for C", "hse06_gap_eV": 2.14, "r2scan_rvv10_gap_without_spin_orbit_coupling_eV": 1.67, "spin_orbit_coupling_included": false, "bare_ionisation_energy_eV": 4.65, "bare_electron_affinity_eV": 2.5}, "film": {"formula": "SrTiO3", "space_group": "Pm-3m", "lattice_lengths_A": [3.902, 3.902, 3.902], "face": "(100)", "cells_in_the_ending": 1, "outer_planes_before_relaxing": "TiO₂, SrO at 2.0 Å", "on_the_relaxed_bare_face": "each element's outermost atom lies at a depth of 0.0 Å for O, 0.1 Å for Ti and 1.8 Å for Sr", "note": "The lattice lengths are the unstrained crystal's, and the bare levels the strained film's.", "hse06_gap_eV": 3.34, "r2scan_rvv10_gap_without_spin_orbit_coupling_eV": 2.27, "spin_orbit_coupling_included": true, "bare_ionisation_energy_eV": 7.08, "bare_electron_affinity_eV": 3.74}, "fit": "3 cells of SrTiO₃(100) on 5 of Al₄C₃(0001), with [011] along [10-10], in 48.0 Å² and 180 atoms; the film is strained by +4.5% and +0.6% in the plane and −1.2% along its normal", "values": {"valence_offset_eV": -2.39, "conduction_offset_eV": -1.2, "work_of_separation_J_per_m2": 1.79, "shortest_distance_across_A": 1.89, "interface_dipole_eV": 0.04, "alignment": "staggered (type II), with the lower conduction edge in SrTiO₃ and the higher valence edge in Al₄C₃"}, "standard_errors": {}, "definitions": {"valence_offset_eV": "The film's valence edge less the substrate's.", "conduction_offset_eV": "The film's conduction edge less the substrate's.", "work_of_separation_J_per_m2": "The energy to part the interface into two relaxed slabs, with the film still strained.", "shortest_distance_across_A": "The shortest distance between an atom of the substrate and one of the film.", "interface_dipole_eV": "How far joining raises the film's levels against the substrate's, from where a common vacuum level puts them."}, "search": ["the learned potential PET-MAD, with D3's dispersion, relaxed 32 placings of 2 pairs of endings, and has a work of separation of 1.81 J/m² for this one", "Al₄C₃ ends, before relaxing and in one cell of its face, in Al, C at 0.3 Å, Al at 2.2 Å", "SrTiO₃ ends, before relaxing and in one cell of its face, in TiO₂, SrO at 2.0 Å"], "other_endings": ["in the same DFT with SrTiO₃ ending in SrO, TiO₂ at 2.0 Å, which ranks 0.65 J/m² behind: valence offset −2.24 eV, conduction offset −1.05 eV, dipole −2.27 eV and work of separation 1.16 J/m², with a bare ionisation energy of 4.61 eV for SrTiO₃ and O–Al nearest across (its joined cell's furthest atom, of Al, moved 0.56 Å)"], "bonding": "shortest distance across 1.89 Å (O–Al, the film's atom first); contacts within 1.17 times their covalent radii and 0.7 Å of both atoms' shortest: O–Al 8.3 per nm² at 1.89–1.90 Å, Ti–C 6.2 per nm² at 2.24–2.34 Å, Ti–Al 2.1 per nm² at 2.88 Å", "structure": {"cell_A": [[0.0, 5.768, 0.0], [-8.326, -2.884, 0.0], [0.0, 0.0, 56.0]], "symbols": "Al C Al C Al C Al Al C Al C Al C Al Al C Al C Al C Al Al C Al C Al C Al Al C Al C Al C Al Al C Al C Al C Al Al C Al C Al C Al Al C Al C Al C Al Al C Al C Al C Al Al C Al C Al C Al Al C Al C Al C Al Al C Al C Al C Al Al C Al C Al C Al Al C Al C Al C Al Al C Al C Al C Al Sr O Ti O O Sr O Ti O O Sr O Ti O O Sr O Ti O O Sr O Ti O O Sr O Ti O O Sr O Ti O O Sr O Ti O O Sr O Ti O O Sr O Ti O O Sr O Ti O O Sr O Ti O O Sr O Ti O O Sr O Ti O O Sr O Ti O O", "substrate_atoms": 105, "positions_from_the_learned_potential_A": [[-6.66, 1.92, 6.82], [-6.66, -0.01, 7.06], [-6.66, -0.0, 9.0], [-6.66, 1.92, 10.0], [-4.99, 0.96, 10.99], [-5.0, 0.96, 12.89], [-6.66, 1.92, 13.23], [-5.0, 0.96, 15.05], [-6.66, 1.92, 15.39], [-6.66, 1.92, 17.3], [-5.0, 0.96, 18.29], [-5.0, 2.88, 19.28], [-5.0, 2.88, 21.19], [-5.0, 0.96, 21.53], [-3.33, 0.0, 23.35], [-5.0, 0.96, 23.69], [-4.97, 0.94, 25.61], [-6.65, -0.0, 26.52], [-6.64, 1.94, 27.45], [-6.62, 1.97, 29.29], [-8.11, -2.71, 29.81], [-3.33, 1.92, 6.82], [-3.33, -0.01, 7.06], [-3.33, -0.0, 9.0], [-3.33, 1.92, 10.0], [-1.66, 0.96, 10.99], [-1.67, 0.96, 12.89], [-3.33, 1.92, 13.23], [-1.67, 0.96, 15.05], [-3.33, 1.92, 15.39], [-3.33, 1.92, 17.3], [-1.67, 0.96, 18.29], [-1.67, 2.88, 19.28], [-1.67, 2.88, 21.19], [-1.67, 0.96, 21.53], [-0.0, 0.0, 23.35], [-1.67, 0.96, 23.69], [-1.7, 0.94, 25.61], [-3.33, 0.0, 26.7], [-3.33, 1.93, 27.66], [-3.33, 1.87, 29.66], [-5.05, 2.85, 29.91], [-5.0, -0.97, 6.82], [-5.0, 2.88, 7.06], [-4.99, 2.88, 9.0], [-5.0, -0.96, 10.0], [-3.33, 3.84, 10.99], [-3.33, 3.85, 12.89], [-5.0, -0.96, 13.23], [-3.33, 3.85, 15.05], [-5.0, -0.96, 15.39], [-5.0, -0.96, 17.3], [-3.33, 3.85, 18.29], [-3.33, -0.0, 19.28], [-3.33, -0.0, 21.19], [-3.33, 3.85, 21.53], [-1.67, 2.88, 23.35], [-3.33, 3.85, 23.69], [-3.33, 3.85, 25.63], [-4.97, 2.91, 26.59], [-5.1, -0.97, 27.66], [-5.1, -0.94, 29.65], [-6.88, 0.17, 29.8], [-0.0, 1.92, 6.82], [-0.0, 5.76, 7.06], [-8.32, 2.88, 9.0], [-0.0, 1.92, 10.0], [-6.66, -1.93, 10.99], [-6.66, -1.92, 12.89], [-0.0, 1.92, 13.23], [-6.66, -1.92, 15.05], [-8.33, -0.96, 15.39], [-8.33, -0.96, 17.3], [-6.66, -1.92, 18.29], [-6.66, -0.0, 19.28], [-6.66, -0.0, 21.19], [-6.66, -1.92, 21.53], [-5.0, 2.88, 23.35], [-6.66, -1.92, 23.69], [-6.63, -1.89, 25.58], [-0.02, -0.0, 26.52], [-0.02, 1.94, 27.45], [-0.05, 1.98, 29.29], [-1.61, 2.85, 29.92], [-1.67, 4.8, 6.82], [-1.67, 2.88, 7.06], [-1.66, 2.88, 9.0], [-1.67, 4.8, 10.0], [-8.32, 0.96, 10.99], [-0.0, 3.85, 12.89], [-1.67, 4.81, 13.23], [-0.0, 3.85, 15.05], [-1.67, 4.81, 15.39], [-1.67, 4.81, 17.3], [-0.0, 3.85, 18.29], [-0.0, -0.0, 19.28], [-0.0, 5.77, 21.19], [-0.0, 3.85, 21.53], [-6.66, 0.0, 23.35], [-8.33, 0.96, 23.69], [-0.03, 3.87, 25.58], [-1.7, 2.9, 26.59], [-1.57, 4.8, 27.66], [-1.56, 4.83, 29.65], [-3.33, -0.09, 29.75], [-3.32, -0.96, 48.95], [-3.33, 1.7, 49.18], [-3.32, 1.91, 47.32], [-1.92, 0.33, 47.27], [-4.73, 0.33, 47.26], [-3.33, -1.05, 45.27], [-3.33, 1.73, 45.33], [-3.33, 1.77, 43.42], [-1.94, 0.33, 43.42], [-4.72, 0.33, 43.42], [-3.33, -1.11, 41.5], [-3.33, 1.77, 41.5], [-3.33, 1.77, 39.57], [-1.94, 0.33, 39.57], [-4.72, 0.33, 39.57], [-3.33, -1.11, 37.64], [-3.33, 1.77, 37.64], [-3.34, 1.92, 35.75], [-1.92, 0.3, 35.65], [-4.74, 0.31, 35.65], [-3.33, -1.07, 34.05], [-3.33, 2.11, 33.82], [-3.33, 1.85, 31.97], [-2.1, 0.32, 32.29], [-4.55, 0.32, 32.28], [-0.54, 1.93, 48.95], [-0.56, 4.58, 49.18], [-0.55, 4.79, 47.32], [-7.47, 0.33, 47.27], [-1.95, 3.21, 47.26], [-0.55, 1.84, 45.27], [-0.55, 4.62, 45.33], [-0.55, 4.66, 43.42], [-7.49, 0.33, 43.42], [-1.94, 3.21, 43.42], [-0.55, 1.77, 41.5], [-0.55, 4.66, 41.5], [-0.55, 4.66, 39.57], [-7.49, 0.33, 39.57], [-1.94, 3.21, 39.57], [-0.55, 1.77, 37.64], [-0.55, 4.66, 37.64], [-0.55, 4.75, 35.74], [-7.49, 0.24, 35.7], [-1.95, 3.21, 35.82], [-0.46, 1.86, 33.68], [-0.55, 4.44, 33.76], [-0.92, 4.81, 31.92], [-7.17, 0.12, 31.68], [-1.79, 2.99, 31.79], [-6.09, 1.93, 48.95], [-6.11, -1.19, 49.18], [-6.1, -0.98, 47.32], [-4.69, 3.22, 47.27], [-7.5, -2.56, 47.26], [-6.1, 1.84, 45.27], [-6.1, -1.15, 45.33], [-6.1, -1.11, 43.42], [-4.72, 3.21, 43.42], [-7.49, -2.55, 43.42], [-6.1, 1.77, 41.5], [-6.1, -1.11, 41.5], [-6.1, -1.11, 39.57], [-4.72, 3.21, 39.57], [-7.49, -2.55, 39.57], [-6.1, 1.77, 37.64], [-6.1, -1.11, 37.64], [-6.12, -1.02, 35.73], [-4.7, 3.21, 35.82], [-7.49, 3.13, 35.7], [-6.2, 1.86, 33.68], [-6.1, -1.33, 33.76], [-5.74, -0.96, 31.91], [-4.86, 2.99, 31.79], [-7.81, 3.01, 31.68]], "relaxed_positions_A": [[-6.66, 1.92, 6.82], [-6.66, -0.01, 7.06], [-6.66, -0.0, 9.0], [-6.66, 1.92, 10.0], [-4.99, 0.96, 10.99], [-5.0, 0.96, 12.89], [-6.66, 1.92, 13.23], [-5.0, 0.96, 15.05], [-6.66, 1.92, 15.39], [-6.66, 1.92, 17.3], [-5.0, 0.96, 18.29], [-5.0, 2.88, 19.28], [-5.0, 2.88, 21.19], [-5.0, 0.96, 21.53], [-3.33, 0.0, 23.35], [-5.0, 0.96, 23.69], [-4.97, 0.94, 25.61], [-6.64, -0.01, 26.53], [-6.64, 1.93, 27.47], [-6.61, 1.97, 29.31], [-8.1, -2.71, 29.83], [-3.33, 1.92, 6.82], [-3.33, -0.01, 7.06], [-3.33, -0.0, 9.0], [-3.33, 1.92, 10.0], [-1.66, 0.96, 10.99], [-1.67, 0.96, 12.89], [-3.33, 1.92, 13.23], [-1.67, 0.96, 15.05], [-3.33, 1.92, 15.39], [-3.33, 1.92, 17.3], [-1.67, 0.96, 18.29], [-1.67, 2.88, 19.28], [-1.67, 2.88, 21.19], [-1.67, 0.96, 21.53], [0.0, 0.0, 23.35], [-1.67, 0.96, 23.69], [-1.69, 0.94, 25.61], [-3.33, 0.0, 26.72], [-3.33, 1.92, 27.68], [-3.33, 1.86, 29.71], [-5.07, 2.84, 29.95], [-5.0, -0.97, 6.82], [-5.0, 2.88, 7.06], [-4.99, 2.88, 9.0], [-5.0, -0.96, 10.0], [-3.33, 3.84, 10.99], [-3.33, 3.85, 12.89], [-5.0, -0.96, 13.23], [-3.33, 3.85, 15.05], [-5.0, -0.96, 15.39], [-5.0, -0.96, 17.3], [-3.33, 3.85, 18.29], [-3.33, 0.0, 19.28], [-3.33, 0.0, 21.19], [-3.33, 3.85, 21.53], [-1.67, 2.88, 23.35], [-3.33, 3.85, 23.69], [-3.33, 3.83, 25.63], [-4.96, 2.9, 26.6], [-5.08, -0.97, 27.67], [-5.12, -0.95, 29.67], [-6.89, 0.17, 29.83], [-0.0, 1.92, 6.82], [-0.0, 5.76, 7.06], [-8.32, 2.88, 9.0], [0.0, 1.92, 10.0], [-6.66, -1.93, 10.99], [-6.66, -1.92, 12.89], [0.0, 1.92, 13.23], [-6.66, -1.92, 15.05], [-8.33, -0.96, 15.39], [-8.33, -0.96, 17.3], [-6.66, -1.92, 18.29], [-6.66, 0.0, 19.28], [-6.66, 0.0, 21.19], [-6.66, -1.92, 21.53], [-5.0, 2.88, 23.35], [-6.66, -1.92, 23.69], [-6.63, -1.89, 25.58], [-0.02, -0.01, 26.53], [-0.02, 1.93, 27.47], [-0.05, 1.97, 29.31], [-1.6, 2.84, 29.95], [-1.67, 4.8, 6.82], [-1.67, 2.88, 7.06], [-1.66, 2.88, 9.0], [-1.67, 4.8, 10.0], [-8.32, 0.96, 10.99], [0.0, 3.85, 12.89], [-1.67, 4.81, 13.23], [0.0, 3.85, 15.05], [-1.67, 4.81, 15.39], [-1.67, 4.81, 17.3], [0.0, 3.85, 18.29], [0.0, 0.0, 19.28], [0.0, 5.77, 21.19], [0.0, 3.85, 21.53], [-6.66, 0.0, 23.35], [-8.33, 0.96, 23.69], [-0.03, 3.88, 25.58], [-1.7, 2.9, 26.6], [-1.58, 4.8, 27.67], [-1.55, 4.82, 29.67], [-3.33, -0.11, 29.84], [-3.32, -0.95, 48.97], [-3.33, 1.7, 49.21], [-3.33, 1.91, 47.34], [-1.92, 0.34, 47.29], [-4.73, 0.33, 47.29], [-3.33, -1.04, 45.3], [-3.33, 1.74, 45.36], [-3.33, 1.78, 43.45], [-1.94, 0.33, 43.45], [-4.72, 0.33, 43.45], [-3.33, -1.11, 41.52], [-3.33, 1.78, 41.52], [-3.33, 1.78, 39.59], [-1.94, 0.33, 39.59], [-4.72, 0.33, 39.59], [-3.33, -1.11, 37.67], [-3.33, 1.78, 37.67], [-3.33, 1.94, 35.75], [-1.92, 0.31, 35.67], [-4.74, 0.31, 35.67], [-3.33, -1.08, 34.05], [-3.33, 2.1, 33.85], [-3.33, 1.84, 31.95], [-2.11, 0.31, 32.28], [-4.55, 0.31, 32.28], [-0.54, 1.93, 48.97], [-0.56, 4.58, 49.21], [-0.55, 4.79, 47.34], [-7.47, 0.34, 47.29], [-1.95, 3.21, 47.29], [-0.55, 1.84, 45.3], [-0.55, 4.62, 45.36], [-0.55, 4.66, 43.45], [-7.49, 0.33, 43.45], [-1.94, 3.22, 43.45], [-0.55, 1.78, 41.52], [-0.55, 4.66, 41.52], [-0.55, 4.66, 39.59], [-7.49, 0.33, 39.59], [-1.94, 3.22, 39.59], [-0.55, 1.78, 37.67], [-0.55, 4.66, 37.67], [-0.55, 4.76, 35.74], [-7.5, 0.24, 35.72], [-1.95, 3.22, 35.85], [-0.45, 1.85, 33.69], [-0.56, 4.45, 33.79], [-0.92, 4.81, 31.92], [-7.17, 0.14, 31.71], [-1.79, 3.0, 31.83], [-6.09, 1.93, 48.97], [-6.11, -1.19, 49.21], [-6.1, -0.97, 47.34], [-4.69, 3.22, 47.29], [-7.5, -2.56, 47.29], [-6.1, 1.84, 45.3], [-6.11, -1.15, 45.36], [-6.11, -1.11, 43.45], [-4.72, 3.22, 43.45], [-7.49, -2.55, 43.45], [-6.11, 1.78, 41.52], [-6.11, -1.11, 41.52], [-6.11, -1.11, 39.59], [-4.72, 3.22, 39.59], [-7.49, -2.55, 39.59], [-6.11, 1.78, 37.67], [-6.11, -1.11, 37.67], [-6.11, -1.01, 35.74], [-4.71, 3.22, 35.85], [-7.49, 3.12, 35.72], [-6.21, 1.85, 33.69], [-6.1, -1.31, 33.79], [-5.74, -0.96, 31.92], [-4.87, 3.0, 31.83], [-7.82, 3.03, 31.71]], "largest_force_eV_per_A": 0.027}, "notes_on_the_results": {"warnings": ["The crystals have begun to react or mix, and the values include that. These atoms have lost at least half of their shortest bonds to their own crystal, and are bonded to the other: 2 O of SrTiO₃ (from Ti to Al)."]}, "run_times": ["structure search with the learned potential PET-MAD and D3 (180 atoms): 468 s on 16 vCPUs (AMD EPYC).", "r²SCAN+rVV10 potentials and edges of a bulk crystal in our DFT code, 2 runs (5 to 7 atoms): 4 to 5 s each on 16 vCPUs (AMD EPYC).", "HSE06 band edges of a bulk crystal in our DFT code, 2 runs (5 to 7 atoms): 5 to 17 s each on 16 vCPUs (AMD EPYC, Intel Xeon).", "r²SCAN+rVV10 relaxation of a slab in our DFT code, 5 runs (75 to 180 atoms): 42 to 588 s each on 16 vCPUs (AMD EPYC, Intel Xeon).", "r²SCAN+rVV10 single point of a slab in our DFT code, 5 runs (75 to 180 atoms): 56 to 278 s each on 16 vCPUs (AMD EPYC, Intel Xeon)."]}